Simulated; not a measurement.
{"formula": "Ba3ZnGe3", "space_group": "C2/m", "property": "plasma frequency and Fermi velocity", "method": {"name": "r²SCAN", "program": "The DFT code and BoltzTraP2 26.3.1", "known_error": "In our tests on 28 metals, its plasma frequencies missed the measured ones by 13% in the median and were mostly too high, most of all in the magnets Fe and FeSn, at 1.7 and 2.6 times the measured."}, "notes": ["BoltzTraP2 interpolated the bands from 2881 irreducible k-points. The sums over the Fermi surface are at 300 K, without spin–orbit coupling. The plasma frequency is Drude's, unscreened. All electrons are taken to have one mean free path λ, which isn't calculated. Correlations that make electrons heavier are left out."], "caution": "Some of these results are doubtful; see the notes after them.", "values": {"plasma_frequency_eV": 0.95, "rms_fermi_velocity_1e5_m_per_s": 2.91, "resistivity_times_mean_free_path_1e-16_ohm_m2": 171, "lowest_plasma_frequency_eV": 0.8, "highest_plasma_frequency_eV": 1.13, "resistivity_times_mean_free_path_along_best_axis_1e-16_ohm_m2": 129, "resistivity_times_mean_free_path_along_worst_axis_1e-16_ohm_m2": 221}, "structure": {"cell": {"a": 11.542, "b": 5.043, "c": 15.554, "beta": 112.95}, "sites": [["Ba", "4i", 0.0387, 0, 0.3824], ["Ba", "4i", 0.0976, 0, 0.9236], ["Ba", "4i", 0.254, 0, 0.2298], ["Zn", "4i", 0.2618, 0, 0.6023], ["Ge", "4i", 0.3699, 0, 0.468], ["Ge", "4i", 0.3944, 0, 0.923], ["Ge", "4i", 0.4443, 0, 0.7704]], "relaxed_in": "r²SCAN", "starting_structure": "a guess, made by putting other elements into a known structure and scaling its cell"}, "ground_state": {"method": "r²SCAN", "program": "dft", "energy_above_hull_meV_per_atom": 58, "magnetic_order": "none"}, "notes_on_the_results": {"notes": ["The plasma frequency is 1.13 eV along b, 0.89 at 22° from [101] and 0.80 at 4° from [10−1], with a root mean square of 0.95. On their own k-mesh, these sums have 0.12 states per eV and atom at the Fermi level.", "The resistivity times λ is 129 × 10⁻¹⁶ Ω m² along b, 190 at 18° from the normal to the bc plane and 221 at 18° from c, with a harmonic mean of 171.", "In this method it has few carriers, whose number rests on a slight overlap of the bands, so these figures are only rough.", "The remaining notes are on the crystal's structure and ground state.", "The ground state's bands, in r²SCAN, touch or overlap only slightly, and that functional can close a real gap."]}, "run_times": {"this_property": ["r²SCAN single point with band energies, 10 runs (14 atoms, 120 k-points): from 16 s (bands at 55 k-points) to 92 s (bands at 1,440 k-points) on 16 vCPUs, summing to 8.0 min.", "BoltzTraP2, band interpolation and Boltzmann transport, 5 runs (14 atoms): from 2 s (5 bands, 55 irreducible k-points) to 41 s (6 bands, 2,881 irreducible k-points) on 4 vCPUs (AMD EPYC), summing to 52 s.", "Together these used 2.2 vCPU-hours."]}}